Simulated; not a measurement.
{"property": "local vibrational modes of a defect", "host": "monoclinic HfO₂", "formula": "HfO2", "defect": "W on a site of Hf paired with an interstitial H", "symbol": "W_Hf–H_i", "charge": "0", "space_group_of_the_host": "P2_1/c", "series": ["Local modes of an interstitial H paired with another defect, in monoclinic HfO₂", "Local modes of W_Hf–H_i in monoclinic HfO₂, by charge", "Local modes of W_Hf–H_i(0) across hosts"], "method": "Every value is calculated by DFT, and not measured, in the plane-wave PAW program VASP 6.6.1, and is in the meta-GGA r²SCAN unless it's under another method's name. The cell has 96 sites, on the lattice of r²SCAN in our DFT code, with one mean-value k-point, a cutoff of 500 eV and the PAW files H_GW, Hf_sv_GW, O_GW_new and W_sv_GW. Each run began with a rough one in PBEsol. The form and spin that it starts from were the lowest at this charge in HSE06, in a search of many sites, shapes and spins in our DFT code, on an earlier build, in which this charge is stable for some Fermi levels. That leaves out states whose carrier spreads into the host's bands. Such a search misses a lower form in about 4% of cases. r²SCAN relaxed that start, and moved the light atom (H#1) by ±0.02 Å along three axes. The other force constants began as the perfect supercell's in r²SCAN, with guessed springs for new bonds. Those that a local mode needs were then calculated, by further moves along it, until at least 95% of it lay along calculated moves. That analysis is by our own code. To compare methods, the screened hybrid HSE06 and the GGAs PBEsol and RPBE were each set to relax the defect in that cell, and to move it there along the highest of those modes, up to three (only the highest of a degenerate set), allowing for a small change in their shape. All keep that one lattice. Each method's own would change its values. A stretch's anharmonic levels solve Schrödinger's equation on r²SCAN's curve along that mode alone. That leaves out its coupling to bends, rotation and the neighbours' own motion, which matters most for H between two atoms or in a strong hydrogen bond. There is no dispersion term, spin–orbit coupling, temperature or zero-point expansion of the lattice.", "lab_check": "For modes of H, r²SCAN passed a check against 43 measured lines, mostly stretches, in Si, Ge, III–V and II–VI compounds and oxides. Taking the anharmonic fundamental where one is given, it was 3.3% off on average and 12% at worst, and its changes between defects in one host were 15% off, with the right sign in all 61 that were over 3%. Ten of those stretches have only a harmonic value, which was 5% too high on average. With the same anharmonic shifts, HSE06 was about 4% off (mostly too high), PBEsol 6% (mostly too low) and RPBE 3%. Over both H and heavier atoms, 45 isotope shifts were 4.6% off. Most of the measured lines were read in abstracts, reviews and tables, and no mode in a gap of the host's bands was among them.", "known_error": "In 95 defects in oxides, nitrides and other crystals with wide gaps, a cell of about twice this size changed local modes by 0.5% on average and 2.6% at most, but for one that relaxed otherwise. A 2×2×2 k-mesh changed those of about 120 defects by 0.2% on average and 3% at most. Harder PAW files at 950 eV changed 115 defects' modes by 0.5% on average and 7% at most. Moving every atom changed three defects' by at most 0.2%. A mode near a band's edge can count as local in one cell and not in another, and one can be missed if it's weakly localised, above all in a gap, or if it lies mostly on a displaced neighbour. Under 1,000 cm⁻¹ HSE06's values, which come from its forces, are now and then rough. ", "definitions": "A local mode here lies outside the perfect crystal's phonon bands (over 1% above their top, or in a gap and 2.5% clear of them), and has at least 30% of its kinetic energy on the light atoms and their neighbours. The defect's other atoms may have modes of their own, which are given apart, and only where they were calculated and lie over 2% above the bands. The point group is that of the atoms within about 3 Å of the defect, to 0.05 Å. Modes that it makes degenerate are given as one, at their mean, since the cell's shape and its k-points can split them, and can lower the point group too. Wavenumbers are harmonic unless they're called anharmonic, and are for each element's commonest isotope. Whether a mode shows in infrared absorption or Raman scattering isn't calculated. A light atom's force constants and own wavenumbers are with every other atom held, along its three principal axes, and aren't lines of a spectrum. Its quartiles are those of the wavenumbers among which its kinetic energy along that axis is shared once all atoms move. Inside the host's bands these are rough, since they rest mostly on the perfect crystal's force constants, and are no sharp lines. A small v is a vacancy.", "structure_in_r²SCAN": {"shape": "One W lies on a 7-fold site of Hf, with 1 H at 1.65 Å and 7 O at 2.01 to 2.23 Å. One H lies between the sites, with 1 W at 1.65 Å and 6 O at 2.08 to 2.37 Å. Those two atoms are 1.65 Å apart.", "point_group": "C1", "atoms_Å": {"H#1": "0.000 0.000 0.000", "W#2": "-0.811 -0.134 1.432", "Hf#3": "-0.415 -2.298 -1.078"}, "largest_force_left_eV/Å": 0.008}, "electrons_in_r²SCAN": {"net_spin_μB": 1, "moments_in_the_atoms'_spheres_μB": {"W#2": 0.82}, "least_gap_within_one_spin_at_the_k_point_eV": 1.85, "energies_of_other_net_spins_above_it_unrelaxed_eV": {"3 μB": 3.35}}, "top_of_the_host's_phonon_bands_in_r²SCAN": "820 cm⁻¹, from the force constants of a perfect cell of 144 sites. Those lack the long-range field of the longest longitudinal optical waves, which may lie higher, or in a gap. Without that field a gap among the optical bands can also close, and a mode in it then isn't listed.", "local_modes": [{"r²SCAN_wavenumber_cm⁻¹": 2157, "degeneracy": 1, "lies": "163% above the host's phonon bands", "motion": "It mainly stretches W#2–H#1.", "shares_of_its_kinetic_energy": {"H#1": 0.99}, "moves_for_a_longest_of_1": {"H#1": "0.51 0.07 -0.86"}, "changes_of_bonds_with_those_moves": {"H#1–W#2": 1.01, "H#1–Hf#3": -0.22}, "isotopes_in_r²SCAN": [{"change": "D in place of H at H#1", "wavenumber_cm⁻¹": 1531, "shift_cm⁻¹": -625.7, "ratio_of_H's_to_D's": 1.409}], "anharmonic_in_r²SCAN": {"fundamental_cm⁻¹": 2098, "change_from_the_harmonic_%": -2.7, "first_overtone_cm⁻¹": 4140, "fundamental_with_D_cm⁻¹": 1501, "ratio_of_H's_to_D's": 1.398, "change_in_W#2–H#1_in_Å_and_energy_in_eV": ["-0.318 1.403", "-0.159 0.274", "0.000 0.000", "0.159 0.174", "0.318 0.571", "0.476 1.070"]}, "by_method_cm⁻¹": {"r²SCAN": 2157, "HSE06": 2181, "PBEsol": 2043, "RPBE": 2088}, "methods'_range_as_%_of_their_mean": 6.5}, {"r²SCAN_wavenumber_cm⁻¹": 1259, "degeneracy": 1, "lies": "53% above the host's phonon bands", "motion": "H#1 moves across its bond to W#2: a bend, or wag.", "shares_of_its_kinetic_energy": {"H#1": 0.96}, "moves_for_a_longest_of_1": {"H#1": "-0.35 0.93 -0.14"}, "changes_of_bonds_with_those_moves": {"H#1–Hf#3": 0.71}, "isotopes_in_r²SCAN": [{"change": "D in place of H at H#1", "wavenumber_cm⁻¹": 914, "shift_cm⁻¹": -344.3, "ratio_of_H's_to_D's": 1.377}], "by_method_cm⁻¹": {"r²SCAN": 1259, "HSE06": 1260, "PBEsol": 1194, "RPBE": 1218}, "methods'_range_as_%_of_their_mean": 5.3}, {"r²SCAN_wavenumber_cm⁻¹": 1066, "degeneracy": 1, "lies": "30% above the host's phonon bands", "motion": "H#1 moves across its bond to W#2: a bend, or wag.", "shares_of_its_kinetic_energy": {"H#1": 0.94}, "moves_for_a_longest_of_1": {"H#1": "0.79 0.37 0.50"}, "changes_of_bonds_with_those_moves": {"H#1–Hf#3": 0.66}, "isotopes_in_r²SCAN": [{"change": "D in place of H at H#1", "no_value": "It then mixes with other modes, or no longer counts as local."}], "by_method_cm⁻¹": {"r²SCAN": 1066, "HSE06": 1070, "PBEsol": 1011, "RPBE": 1037}, "methods'_range_as_%_of_their_mean": 5.6}], "light_atoms_in_r²SCAN": [{"atom": "H#1", "neighbours_Å": {"W#2": 1.651, "Hf#3": 2.572}, "angle_between_them_°": 102, "principal_axes": [{"axis": "-0.51 -0.07 0.85", "force_constant_eV/Å²": 17.1, "own_wavenumber_cm⁻¹": 2149, "quartiles_cm⁻¹": [2160, 2160, 2160]}, {"axis": "0.35 -0.93 0.14", "force_constant_eV/Å²": 5.66, "own_wavenumber_cm⁻¹": 1236, "quartiles_cm⁻¹": [1260, 1260, 1260]}, {"axis": "0.78 0.37 0.50", "force_constant_eV/Å²": 4.01, "own_wavenumber_cm⁻¹": 1040, "quartiles_cm⁻¹": [1070, 1070, 1070]}], "harmonic_zero_point_energy_saved_by_D_meV": 80}], "bonds_by_method_Å": {"H#1–W#2": {"r²SCAN": 1.651, "HSE06": 1.645, "PBEsol": 1.672, "RPBE": 1.665}}, "host_crystal": {"primitive_cell_Å": ["5.1136 0.0000 -0.0068", "0.0000 5.1816 0.0000", "-0.8647 0.0000 5.2237"], "supercell_matrices": {"96 sites": [[0, 0, -2], [2, 0, 1], [-1, -2, 0]]}}, "run_times": ["r²SCAN relaxation, force constants and local modes, in VASP, in the small cell (97 atoms): 2,694 s on 32 vCPUs (AMD EPYC).", "HSE06 relaxation and displacements, in VASP, in the small cell (97 atoms): 29,445 s on 32 vCPUs (Intel Xeon).", "PBEsol relaxation and displacements, in VASP, in the small cell (97 atoms): 1,110 s on 32 vCPUs (AMD EPYC).", "RPBE relaxation and displacements, in VASP, in the small cell (97 atoms): 989 s on 32 vCPUs (Intel Xeon).", "r²SCAN single point at another spin, in VASP, in the small cell (97 atoms): 199 s on 32 vCPUs (Intel Xeon)."]}